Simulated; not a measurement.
{"material": "C2/c Al₂Ge₂O₇(100) on Pnma SrCaSi(001)", "family": "junctions of semiconductors and insulators", "design": {"substrate": "SrCaSi", "film": "Al2Ge2O7", "fit": 1}, "method": "One abrupt interface between two stoichiometric slabs in vacuum, at 0 K, with the film strained to the substrate. Indices are on the axes of each space group's standard setting. Each crystal was relaxed beforehand in r²SCAN+rVV10 in VASP. The learned potential PET-MAD ranked its faces and endings, and with D3 chose the arrangement, and but for magnetic metals and some other magnets set the film's thinning and inner displacements and each slab's far face, which DFT holds as they are. r²SCAN+rVV10 in our DFT code (PAW, 480 eV, dipole correction) relaxed up to 6 Å on each side of the interface, and the same atoms of each slab alone, for up to three pairs of endings. The values are those of the pair with the highest work of separation less the cost of its two cuts, which is the potential's less what the bare slabs gain in DFT. Band edges are those of the unstrained bulk crystals in HSE06, plus any spin–orbit shift from r²SCAN in VASP, lined up by the atoms' potentials in each slab's middle, and followed to the interface along any field there.", "check_against_measurements": {"summary": "The valence offsets were compared with published measurements on 103 pairs, whatever face was measured, and the conduction offsets on 40, many of them derived from measured gaps. They were 0.91 and 0.93 eV off (root mean square). Half of the valence offsets were within 0.38 eV, but 19 missed by over 1 eV, and the worst by 3.9 eV. Sorted afterwards, those with a face that is said to be made neutral by a partly filled plane, or with a warning of a field, did no better than predicting no change, and those with a gap of over 6 eV were about 1.2 eV off. The work and the dipole are unchecked. About a fifth of the library was added after this comparison: most of its magnets, ordered alloys and semimetals, every crystal of over 24 atoms, and those with Pr, Nd or a noble gas.", "properties": {"valence offset": {"bar": "missed, with a mean error in a change of 0.92 eV, against a bar of 0.35 and 1.76 for predicting no change", "least_change_taken_as_resolved": "0.95 eV"}, "conduction offset": {"bar": "missed, with a mean error in a change of 0.70 eV, against a bar of 0.35 and 1.42 for predicting no change", "least_change_taken_as_resolved": "0.95 eV"}}}, "warnings": ["Nothing tests how far the two crystals would react in time, or whether this interface could be grown. Other faces, endings or oxygen contents can give very different values."], "caution": "Some of these results are doubtful; see the notes after them.", "substrate": {"formula": "SrCaSi", "space_group": "Pnma", "lattice_lengths_A": [8.066, 4.911, 9.105], "face": "(001)", "cells_in_the_ending": 1, "outer_planes_before_relaxing": "Sr, CaSi at 0.8 Å, CaSi at 2.5 Å", "on_the_relaxed_bare_face": "each element's outermost atom lies at a depth of 0.0 Å for Sr, 0.8 Å for Si and 0.8 Å for Ca", "hse06_gap_eV": 0.84, "r2scan_rvv10_gap_without_spin_orbit_coupling_eV": 0.67, "spin_orbit_coupling_included": true, "bare_ionisation_energy_eV": 2.73, "bare_electron_affinity_eV": 1.89}, "film": {"formula": "Al2Ge2O7", "space_group": "C2/c", "lattice_lengths_A": [7.105, 7.725, 9.703], "face": "(100)", "cells_in_the_ending": 1, "outer_planes_before_relaxing": "O₄, Ge₂ at 0.3 Å, Al₂ at 0.8 Å, O₂ at 1.3 Å (the cut goes through a plane of Ge₄O₄, and leaves it partly filled, with Ge₂)", "on_the_relaxed_bare_face": "each element's outermost atom lies at a depth of 0.0 Å for O, 0.8 Å for Ge and 0.9 Å for Al", "note": "The lattice lengths are the unstrained crystal's, and the bare levels the strained film's.", "hse06_gap_eV": 5.66, "r2scan_rvv10_gap_without_spin_orbit_coupling_eV": 4.42, "spin_orbit_coupling_included": true, "bare_ionisation_energy_eV": 9.63, "bare_electron_affinity_eV": 3.97}, "fit": "1 cell of Al₂Ge₂O₇(100) on 2 of SrCaSi(001), with [010] along [100], in 79.2 Å² and 192 atoms; the film is strained by +4.4% and +1.2% in the plane and −2.5% along its normal", "values": {"valence_offset_eV": -5.27, "conduction_offset_eV": -0.45, "work_of_separation_J_per_m2": 2.07, "shortest_distance_across_A": 2.21, "interface_dipole_eV": 1.63, "alignment": "staggered (type II), with the lower conduction edge in Al₂Ge₂O₇ and the higher valence edge in SrCaSi"}, "standard_errors": {"valence_offset_eV": 0.2, "conduction_offset_eV": 0.2, "interface_dipole_eV": 0.2}, "definitions": {"valence_offset_eV": "The film's valence edge less the substrate's.", "conduction_offset_eV": "The film's conduction edge less the substrate's.", "work_of_separation_J_per_m2": "The energy to part the interface into two relaxed slabs, with the film still strained.", "shortest_distance_across_A": "The shortest distance between an atom of the substrate and one of the film.", "interface_dipole_eV": "How far joining raises the film's levels against the substrate's, from where a common vacuum level puts them.", "standard_errors": "Rough allowances for tied endings, a field in a slab, charge in r²SCAN's bands or a semimetal's gap on the k-mesh. They aren't statistical, and leave out the method's own error."}, "search": ["the learned potential PET-MAD, with D3's dispersion, relaxed 32 placings, and has a work of separation of 2.40 J/m² for this one", "SrCaSi ends, before relaxing and in one cell of its face, in Sr, CaSi at 0.8 Å, CaSi at 2.5 Å", "Al₂Ge₂O₇ ends, before relaxing and in one cell of its face, in O₄, Ge₂ at 0.3 Å, Al₂ at 0.8 Å, O₂ at 1.3 Å (the cut goes through a plane of Ge₄O₄, and leaves it partly filled, with Ge₂)"], "other_endings": [], "bonding": "shortest distance across 2.21 Å (O–Ca, the film's atom first); contacts within 1.17 times their covalent radii and 0.7 Å of both atoms' shortest: O–Ca 5.0 per nm² at 2.21–2.65 Å, Ge–Si 2.5 per nm² at 2.35–2.37 Å, O–Sr 10.1 per nm² at 2.51–2.79 Å", "structure": {"cell_A": [[0.0, 8.066, 0.0], [-9.822, 0.0, 0.0], [0.0, 0.0, 56.0]], "symbols": "Sr Si Ca Ca Si Sr Sr Si Ca Ca Si Sr Sr Si Ca Ca Si Sr Sr Si Ca Ca Si Sr Sr Si Ca Ca Si Sr Sr Si Ca Ca Si Sr Sr Si Ca Ca Si Sr Sr Si Ca Ca Si Sr Sr Si Ca Ca Si Sr Sr Si Ca Ca Si Sr O O O O Ge Ge Al Al O O O O O O Al Al O O O O Ge Ge Ge Ge O O O O Al Al O O O O O O Al Al O O O O Ge Ge Ge Ge O O O O Al Al O O O O O O Al Al O O O O Ge Ge Ge Ge O O O O Al Al O O O O O O Al Al O O O O Ge Ge Ge Ge O O O O Al Al O O O O O O Al Al O O O O Ge Ge Ge Ge O O O O Al Al O O O O O O Al Al Ge Ge O O O O", "substrate_atoms": 60, "positions_from_the_learned_potential_A": [[-1.23, 3.73, 6.87], [-3.68, 1.97, 7.68], [-3.69, 7.08, 7.7], [-1.23, 1.13, 9.15], [-1.23, 6.14, 9.3], [-3.68, 3.94, 10.08], [-3.68, 7.95, 11.36], [-1.23, 2.15, 12.03], [-1.23, 5.22, 12.33], [-3.68, 2.84, 13.67], [-3.68, 5.91, 13.97], [-1.23, 0.17, 14.63], [-1.23, 4.21, 15.92], [-3.68, 1.88, 16.59], [-3.68, 6.87, 16.88], [-1.23, 1.19, 18.23], [-1.23, 6.19, 18.52], [-3.68, 3.86, 19.19], [-3.68, 7.89, 20.47], [-1.23, 2.15, 21.14], [-1.23, 5.22, 21.43], [-3.68, 2.84, 22.78], [-3.68, 5.91, 23.07], [-1.28, 0.23, 23.92], [-1.34, 4.25, 24.84], [-3.58, 1.96, 25.58], [-3.72, 7.3, 26.61], [-2.01, 2.92, 27.93], [-1.26, 5.95, 27.56], [-3.8, 5.55, 29.85], [-6.14, 3.73, 6.87], [-8.6, 1.97, 7.68], [-8.6, 7.08, 7.7], [-6.14, 1.13, 9.15], [-6.14, 6.14, 9.3], [-8.59, 3.94, 10.08], [-8.59, 7.95, 11.36], [-6.14, 2.15, 12.03], [-6.14, 5.22, 12.33], [-8.59, 2.84, 13.67], [-8.59, 5.91, 13.97], [-6.14, 0.17, 14.63], [-6.14, 4.21, 15.92], [-8.59, 1.88, 16.59], [-8.59, 6.87, 16.88], [-6.14, 1.19, 18.23], [-6.14, 6.19, 18.52], [-8.59, 3.86, 19.19], [-8.59, 7.89, 20.47], [-6.14, 2.15, 21.14], [-6.14, 5.22, 21.43], [-8.59, 2.84, 22.78], [-8.59, 5.91, 23.07], [-6.07, 0.15, 23.81], [-6.0, 3.95, 25.23], [-8.5, 1.67, 25.56], [-8.64, 6.66, 25.92], [-6.92, 0.78, 27.94], [-6.23, 5.92, 27.71], [-8.76, 6.05, 29.81], [-2.63, 4.2, 49.1], [-7.54, 7.48, 49.1], [-5.46, 5.35, 49.13], [-0.55, 6.32, 49.13], [-4.09, 4.72, 48.34], [-9.0, 6.96, 48.34], [-1.67, 5.38, 48.25], [-6.58, 6.3, 48.24], [-8.12, 5.48, 47.63], [-3.21, 6.2, 47.64], [-4.59, 3.54, 47.14], [-9.5, 0.07, 47.13], [-6.21, 6.56, 46.5], [-1.3, 5.12, 46.5], [-2.9, 6.47, 45.88], [-7.82, 5.21, 45.88], [-3.96, 8.06, 45.71], [-8.87, 3.62, 45.7], [-6.58, 1.3, 45.76], [-1.68, 2.32, 45.76], [-9.7, 7.77, 45.43], [-4.79, 3.91, 45.44], [-5.72, 7.91, 45.47], [-0.81, 3.77, 45.47], [-8.76, 6.39, 45.0], [-3.85, 5.29, 45.0], [-1.65, 7.65, 45.22], [-6.56, 4.02, 45.22], [-2.79, 1.2, 45.0], [-7.71, 2.4, 45.01], [-9.08, 1.1, 44.53], [-4.17, 2.51, 44.53], [-5.91, 7.25, 43.87], [-1.01, 4.44, 43.87], [-7.63, 2.5, 43.2], [-2.71, 1.11, 43.2], [-4.08, 2.42, 42.7], [-8.99, 1.2, 42.69], [-5.23, 4.0, 42.49], [-0.32, 7.69, 42.49], [-7.85, 5.3, 42.49], [-2.96, 6.38, 42.49], [-1.15, 3.81, 42.25], [-6.06, 7.88, 42.25], [-6.99, 3.84, 42.22], [-2.08, 7.84, 42.21], [-0.29, 2.35, 41.98], [-5.18, 1.26, 41.98], [-2.91, 3.64, 41.97], [-7.82, 8.02, 41.98], [-4.06, 5.23, 41.77], [-8.97, 6.45, 41.77], [-0.51, 5.15, 41.27], [-5.43, 6.54, 41.27], [-7.17, 3.18, 40.61], [-2.23, 0.43, 40.61], [-8.89, 6.53, 39.95], [-3.96, 5.14, 39.95], [-5.33, 6.45, 39.46], [-0.42, 5.24, 39.45], [-6.49, 8.04, 39.24], [-1.57, 3.66, 39.24], [-9.11, 1.26, 39.24], [-4.21, 2.35, 39.24], [-2.4, 7.85, 39.01], [-7.31, 3.84, 39.01], [-8.25, 7.87, 38.97], [-3.34, 3.81, 38.97], [-1.54, 6.39, 38.73], [-6.43, 5.29, 38.73], [-4.16, 7.67, 38.73], [-9.07, 3.99, 38.73], [-5.32, 1.2, 38.52], [-0.4, 2.41, 38.53], [-1.76, 1.12, 38.02], [-6.68, 2.51, 38.02], [-8.43, 7.21, 37.37], [-3.48, 4.47, 37.36], [-0.32, 2.5, 36.71], [-5.22, 1.11, 36.71], [-6.59, 2.42, 36.21], [-1.68, 1.2, 36.2], [-7.74, 4.0, 36.0], [-2.83, 7.69, 36.0], [-0.54, 5.3, 35.99], [-5.47, 6.38, 35.99], [-3.66, 3.81, 35.76], [-8.56, 7.88, 35.76], [-9.5, 3.84, 35.72], [-4.59, 7.84, 35.72], [-2.79, 2.35, 35.49], [-7.69, 1.26, 35.49], [-5.42, 3.64, 35.48], [-0.5, 8.02, 35.49], [-6.57, 5.23, 35.27], [-1.66, 6.45, 35.28], [-3.03, 5.16, 34.76], [-7.93, 6.53, 34.76], [-9.66, 3.19, 34.1], [-4.73, 0.41, 34.08], [-1.61, 6.57, 33.4], [-6.53, 5.09, 33.4], [-7.86, 6.41, 33.0], [-2.95, 5.26, 33.01], [-9.05, 7.92, 32.59], [-4.13, 3.73, 32.61], [-1.86, 1.3, 32.5], [-6.76, 2.3, 32.47], [-4.94, 7.89, 32.48], [-0.03, 3.77, 32.5], [-1.02, 7.88, 32.33], [-5.92, 3.79, 32.33], [-4.01, 6.43, 32.11], [-8.93, 5.22, 32.12], [-6.68, 7.6, 32.17], [-1.77, 4.07, 32.18], [-7.84, 1.05, 31.83], [-2.93, 2.55, 31.84], [-4.36, 1.14, 31.44], [-9.31, 2.42, 31.5], [-1.2, 7.21, 30.68], [-6.03, 4.49, 30.69], [-3.11, 2.91, 30.05], [-8.03, 0.73, 30.05], [-9.12, 2.09, 29.76], [-4.21, 1.56, 29.71], [-6.51, 3.89, 28.97], [-1.53, 7.86, 28.96], [-5.67, 2.25, 29.02], [-0.76, 1.45, 29.04], [-8.27, 3.52, 29.2], [-3.35, 0.18, 28.98]], "relaxed_positions_A": [[-1.23, 3.73, 6.87], [-3.68, 1.97, 7.68], [-3.69, 7.08, 7.7], [-1.23, 1.13, 9.15], [-1.23, 6.14, 9.3], [-3.68, 3.94, 10.08], [-3.68, 7.95, 11.36], [-1.23, 2.15, 12.03], [-1.23, 5.22, 12.33], [-3.68, 2.84, 13.67], [-3.68, 5.91, 13.97], [-1.23, 0.17, 14.63], [-1.23, 4.21, 15.92], [-3.68, 1.88, 16.59], [-3.68, 6.87, 16.88], [-1.23, 1.19, 18.23], [-1.23, 6.19, 18.52], [-3.68, 3.86, 19.19], [-3.68, 7.89, 20.47], [-1.23, 2.15, 21.14], [-1.23, 5.22, 21.43], [-3.68, 2.84, 22.78], [-3.68, 5.91, 23.07], [-1.25, 0.24, 23.88], [-1.25, 4.17, 24.8], [-3.67, 1.82, 25.64], [-3.7, 6.93, 26.13], [-1.98, 2.9, 27.88], [-1.24, 5.94, 27.57], [-3.81, 5.61, 29.73], [-6.14, 3.73, 6.87], [-8.6, 1.97, 7.68], [-8.6, 7.08, 7.7], [-6.14, 1.13, 9.15], [-6.14, 6.14, 9.3], [-8.59, 3.94, 10.08], [-8.59, 7.95, 11.36], [-6.14, 2.15, 12.03], [-6.14, 5.22, 12.33], [-8.59, 2.84, 13.67], [-8.59, 5.91, 13.97], [-6.14, 0.17, 14.63], [-6.14, 4.21, 15.92], [-8.59, 1.88, 16.59], [-8.59, 6.87, 16.88], [-6.14, 1.19, 18.23], [-6.14, 6.19, 18.52], [-8.59, 3.86, 19.19], [-8.59, 7.89, 20.47], [-6.14, 2.15, 21.14], [-6.14, 5.22, 21.43], [-8.59, 2.84, 22.78], [-8.59, 5.91, 23.07], [-6.13, 0.17, 23.74], [-6.08, 3.89, 25.18], [-8.57, 1.71, 25.63], [-8.66, 6.7, 25.91], [-6.68, 0.8, 27.73], [-6.18, 5.89, 27.65], [-8.73, 6.14, 29.73], [-2.62, 4.21, 49.03], [-7.53, 7.49, 49.03], [-5.45, 5.37, 49.05], [-0.54, 6.33, 49.06], [-4.08, 4.73, 48.26], [-8.99, 6.97, 48.26], [-1.66, 5.39, 48.17], [-6.57, 6.31, 48.17], [-8.1, 5.49, 47.56], [-3.19, 6.21, 47.56], [-4.58, 3.55, 47.06], [-9.49, 0.08, 47.06], [-6.19, 6.57, 46.43], [-1.29, 5.13, 46.43], [-2.89, 6.48, 45.81], [-7.8, 5.22, 45.8], [-3.95, 8.07, 45.63], [-8.86, 3.63, 45.63], [-6.57, 1.31, 45.69], [-1.66, 2.33, 45.69], [-9.69, 7.78, 45.36], [-4.78, 3.92, 45.36], [-5.71, 7.92, 45.4], [-0.8, 3.78, 45.39], [-8.75, 6.4, 44.92], [-3.84, 5.3, 44.93], [-1.64, 7.66, 45.15], [-6.55, 4.04, 45.14], [-2.78, 1.21, 44.93], [-7.69, 2.42, 44.93], [-9.07, 1.11, 44.45], [-4.16, 2.52, 44.45], [-5.9, 7.26, 43.8], [-0.99, 4.45, 43.8], [-7.62, 2.51, 43.12], [-2.7, 1.12, 43.13], [-4.07, 2.43, 42.63], [-8.98, 1.21, 42.62], [-5.22, 4.02, 42.42], [-0.31, 7.7, 42.42], [-7.84, 5.31, 42.41], [-2.95, 6.4, 42.41], [-1.14, 3.82, 42.18], [-6.04, 7.89, 42.18], [-6.98, 3.85, 42.14], [-2.07, 7.85, 42.14], [-0.28, 2.37, 41.9], [-5.17, 1.27, 41.9], [-2.9, 3.65, 41.9], [-7.81, 8.03, 41.9], [-4.05, 5.24, 41.69], [-8.96, 6.46, 41.7], [-0.5, 5.16, 41.19], [-5.42, 6.55, 41.19], [-7.16, 3.19, 40.54], [-2.21, 0.45, 40.53], [-8.87, 6.54, 39.88], [-3.95, 5.15, 39.88], [-5.32, 6.46, 39.38], [-0.41, 5.25, 39.37], [-6.47, 8.05, 39.17], [-1.56, 3.67, 39.17], [-9.09, 1.27, 39.16], [-4.2, 2.36, 39.16], [-2.39, 7.86, 38.93], [-7.3, 3.85, 38.93], [-8.23, 7.88, 38.89], [-3.32, 3.82, 38.89], [-1.53, 6.4, 38.66], [-6.42, 5.31, 38.66], [-4.15, 7.69, 38.65], [-9.06, 4.0, 38.66], [-5.3, 1.21, 38.44], [-0.39, 2.43, 38.45], [-1.75, 1.13, 37.95], [-6.67, 2.52, 37.94], [-8.41, 7.22, 37.29], [-3.47, 4.48, 37.29], [-0.31, 2.51, 36.63], [-5.21, 1.12, 36.63], [-6.57, 2.43, 36.13], [-1.66, 1.21, 36.13], [-7.73, 4.02, 35.92], [-2.82, 7.7, 35.92], [-0.53, 5.31, 35.92], [-5.45, 6.4, 35.92], [-3.65, 3.82, 35.68], [-8.55, 7.89, 35.69], [-9.49, 3.85, 35.65], [-4.58, 7.85, 35.65], [-2.78, 2.37, 35.41], [-7.68, 1.27, 35.41], [-5.4, 3.65, 35.41], [-0.49, 8.03, 35.41], [-6.56, 5.24, 35.2], [-1.65, 6.46, 35.2], [-3.01, 5.17, 34.72], [-7.92, 6.54, 34.72], [-9.65, 3.2, 34.04], [-4.74, 0.43, 34.04], [-1.61, 6.6, 33.36], [-6.52, 5.1, 33.37], [-7.85, 6.43, 32.94], [-2.93, 5.27, 32.94], [-9.04, 7.94, 32.59], [-4.12, 3.75, 32.61], [-1.88, 1.3, 32.51], [-6.78, 2.33, 32.49], [-4.92, 7.91, 32.42], [0.01, 3.77, 32.41], [-1.01, 7.9, 32.26], [-5.91, 3.81, 32.26], [-4.0, 6.45, 32.08], [-8.92, 5.25, 32.09], [-6.67, 7.63, 32.16], [-1.75, 4.07, 32.16], [-7.84, 1.08, 31.78], [-2.92, 2.56, 31.8], [-4.39, 1.22, 31.45], [-9.31, 2.39, 31.45], [-1.16, 7.21, 30.64], [-6.02, 4.53, 30.66], [-3.11, 2.93, 30.04], [-8.0, 0.72, 30.02], [-9.1, 2.05, 29.66], [-4.22, 1.6, 29.69], [-6.55, 3.92, 28.91], [-1.6, 7.86, 28.87], [-5.7, 2.28, 29.04], [-0.8, 1.43, 29.04], [-8.29, 3.56, 29.25], [-3.38, 0.16, 29.13]], "largest_force_eV_per_A": 0.066}, "notes_on_the_results": {"warnings": ["Al₂Ge₂O₇'s bare levels, and so the dipole, are those of its partly filled plane, and may be far from a real surface's. So may the line-up, where the crystals hardly bond.", "In r²SCAN's narrower gaps the two crystals' bands overlap, so charge that passes between them may make the offsets too small.", "The joined cell has rearranged, moving an atom of Sr in SrCaSi by 2.7 Å, and another search could end elsewhere."]}, "run_times": ["structure search with the learned potential PET-MAD and D3 (192 atoms): 923 s on 16 vCPUs (AMD EPYC).", "r²SCAN+rVV10 potentials and edges of a bulk crystal in our DFT code, 2 runs (12 to 22 atoms): 6 s each on 16 vCPUs (AMD EPYC).", "HSE06 band edges of a bulk crystal in our DFT code (12 atoms): 9 s on 16 vCPUs (AMD EPYC).", "HSE06 band edges of a bulk crystal in our DFT code (22 atoms): 12 s on 60 vCPUs (AMD EPYC).", "r²SCAN+rVV10 relaxation of a slab in our DFT code, 3 runs (60 to 192 atoms): 28 to 557 s each on 16 vCPUs (Intel Xeon).", "r²SCAN+rVV10 single point of a slab in our DFT code, 3 runs (60 to 192 atoms): 32 to 480 s each on 16 vCPUs (Intel Xeon)."]}